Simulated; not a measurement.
{"material": "Fm-3m LaSb(100) on C2/c YNbO₄(010)", "family": "metals on semiconductors and insulators", "design": {"substrate": "YNbO4", "film": "LaSb", "fit": 1}, "method": "One abrupt interface between two stoichiometric slabs in vacuum, at 0 K, with the film strained to the substrate. Indices are on the axes of each space group's standard setting. Each crystal was relaxed beforehand in r²SCAN+rVV10 in VASP. The learned potential PET-MAD ranked its faces and endings, and with D3 chose the arrangement, and but for magnetic metals and some other magnets set the film's thinning and inner displacements and each slab's far face, which DFT holds as they are. r²SCAN+rVV10 in our DFT code (PAW, 480 eV, dipole correction) relaxed up to 6 Å on each side of the interface, and the same atoms of each slab alone, for up to three pairs of endings. The values are those of the pair with the highest work of separation less the cost of its two cuts, which is the potential's less what the bare slabs gain in DFT. Band edges are those of the unstrained bulk crystals in HSE06, plus any spin–orbit shift from r²SCAN in VASP, lined up by the atoms' potentials in each slab's middle, and followed to the interface along any field there.", "check_against_measurements": {"summary": "The barriers were compared with published measurements on 249 pairs, whatever face was measured and with a pair's two barriers related by its measured gap, and were 0.45 eV off for electrons and 0.53 for holes (root mean square), with the largest misses on wide gaps. Their differences between two substrates under one metal beat predicting none, though for electrons only narrowly without the gaps of over 5 eV, but those between two metals on one substrate didn't: they were 0.44 eV off against 0.38, though 70% of those measured at 0.2 eV or more had the right sign. The works were compared with those of 62 pairs, mostly from liquid drops on ceramics or glass and then raised by 28% (the median by which the solid metals' calculated surface energies exceed their liquids' measured surface tensions), and were 0.76 J/m² too high on average, most of all on nitrides, SiC and diamond, and their differences were worse than predicting none (1.04 against 0.54 J/m²). The dipole is unchecked. Where two metals' barriers were calculated to differ by 0.65 eV or more, the measured difference was typically a third of that, so a ranking of metals is the calculation's, and may not hold in real contacts. The 25 electron barriers that were calculated at 0.6 eV or less, with 1.5 eV or more for holes, were 0.5 eV too low on average. About a fifth of the library was added after this comparison: most of its magnets, ordered alloys and semimetals, every crystal of over 24 atoms, and those with Pr, Nd or a noble gas. Eleven electron barriers with those metals, seven of them Cr's, were then 0.77 eV off, or 0.43 without Cr on BN, which was 2.2 eV too low. Three more were stopped unfinished.", "properties": {"electron barrier": {"bar": "missed, with an error in a change of substrate of 0.63 eV, against a bar of 0.40 and 1.31 for predicting no change", "least_change_taken_as_resolved": "0.65 eV"}, "hole barrier": {"bar": "missed, with an error in a change of substrate of 0.80 eV, against a bar of 0.40 and 1.71 for predicting no change", "least_change_taken_as_resolved": "0.8 eV"}}, "failed": {"a barrier's change between two metals on one substrate": "an error of 0.44 eV, against a bar of 0.40 and 0.38 for predicting no change", "work of separation": "an error in a change of 1.04 J/m², against a bar of 0.45 and 0.54 for predicting no change"}}, "known_limit": "Against measurements of liquid metals on crystals with a gap, this method's works of separation did worse than predicting no change. They are those of ideal, clean faces, and can be many times the measured ones, above all on diamond, SiC and nitrides. Our DFT code often warns that a k-mesh, which is shifted off Γ, lacks the crystal's symmetry. For 107 bulk crystals with that warning, the HSE06 gaps were within 0.1 eV of VASP's. Its effect on the slabs is untested.", "warnings": ["Nothing tests how far the two crystals would react in time, or whether this interface could be grown. Other faces, endings or oxygen contents can give very different values."], "caution": "Some of these results are doubtful; see the notes after them.", "substrate": {"formula": "YNbO4", "space_group": "C2/c", "lattice_lengths_A": [7.042, 10.927, 5.073], "face": "(010)", "cells_in_the_ending": 1, "outer_planes_before_relaxing": "O₂, YNb at 1.0 Å, O₂ at 2.0 Å, O₂ at 2.7 Å", "on_the_relaxed_bare_face": "each element's outermost atom lies at a depth of 0.0 Å for O, 1.0 Å for Y and 1.1 Å for Nb", "hse06_gap_eV": 5.18, "r2scan_rvv10_gap_without_spin_orbit_coupling_eV": 4.1, "spin_orbit_coupling_included": true, "bare_ionisation_energy_eV": 8.47, "bare_electron_affinity_eV": 3.29}, "film": {"formula": "LaSb", "space_group": "Fm-3m", "lattice_lengths_A": [6.539, 6.539, 6.539], "face": "(100)", "cells_in_the_ending": 1, "outer_planes_before_relaxing": "LaSb, LaSb at 3.3 Å", "on_the_relaxed_bare_face": "each element's outermost atom lies at a depth of 0.0 Å for Sb and 0.1 Å for La", "note": "The lattice lengths are the unstrained crystal's, and the bare levels the strained film's.", "bare_work_function_eV": 3.81}, "fit": "5 cells of LaSb(100) on 4 of YNbO₄(010), with [031] along [001], in 106.9 Å² and 232 atoms; the film is strained by +4.4% and −4.2% in the plane and +0.3% along its normal", "values": {"electron_barrier_eV": 0.53, "hole_barrier_eV": 4.66, "work_of_separation_J_per_m2": 0.69, "shortest_distance_across_A": 2.42, "interface_dipole_eV": -0.01}, "standard_errors": {"electron_barrier_eV": 0.08, "hole_barrier_eV": 0.08, "interface_dipole_eV": 0.08}, "definitions": {"electron_barrier_eV": "The substrate's conduction edge less the Fermi level.", "hole_barrier_eV": "The Fermi level less the substrate's valence edge.", "work_of_separation_J_per_m2": "The energy to part the interface into two relaxed slabs, with the film still strained.", "shortest_distance_across_A": "The shortest distance between an atom of the substrate and one of the film.", "interface_dipole_eV": "How far joining raises the film's levels against the substrate's, from where a common vacuum level puts them.", "standard_errors": "Rough allowances for tied endings, a field in a slab, charge in r²SCAN's bands or a semimetal's gap on the k-mesh. They aren't statistical, and leave out the method's own error."}, "search": ["the learned potential PET-MAD, with D3's dispersion, relaxed 32 placings, and has a work of separation of 0.85 J/m² for this one", "YNbO₄ ends, before relaxing and in one cell of its face, in O₂, YNb at 1.0 Å, O₂ at 2.0 Å, O₂ at 2.7 Å", "LaSb ends, before relaxing and in one cell of its face, in LaSb, LaSb at 3.3 Å"], "other_endings": [], "bonding": "shortest distance across 2.42 Å (La–O, the film's atom first); contacts within 1.17 times their covalent radii and 0.7 Å of both atoms' shortest: La–O 7.5 per nm² at 2.42–2.77 Å, Sb–Nb 1.9 per nm² at 3.15 Å, Sb–Y 1.9 per nm² at 3.47 Å", "structure": {"cell_A": [[10.146, 0.0, 0.0], [0.803, 10.54, 0.0], [0.0, 0.0, 48.0]], "symbols": "O O Y Nb O O O O Nb Y O O O O Y Nb O O O O Nb Y O O O O Y Nb O O O O Nb Y O O O O Y Nb O O O O Nb Y O O O O Y Nb O O O O Nb Y O O O O Y Nb O O O O Nb Y O O O O Y Nb O O O O Nb Y O O O O Y Nb O O O O Nb Y O O O O Y Nb O O O O Nb Y O O O O Y Nb O O O O Nb Y O O O O Y Nb O O O O Nb Y O O O O Y Nb O O O O Nb Y O O O O Y Nb O O O O Nb Y O O O O Y Nb O O O O Nb Y O O O O Y Nb O O O O Nb Y O O O O Y Nb O O O O Nb Y O O La Sb La Sb La Sb La Sb La Sb La Sb La Sb La Sb La Sb La Sb La Sb La Sb La Sb La Sb La Sb La Sb La Sb La Sb La Sb La Sb", "substrate_atoms": 192, "positions_from_the_learned_potential_A": [[5.23, 4.18, 7.39], [2.79, 1.1, 7.39], [1.47, 2.64, 8.38], [4.21, 5.27, 8.45], [2.98, 4.0, 9.27], [5.03, 1.26, 9.27], [2.44, 1.31, 10.08], [0.5, 3.96, 10.08], [1.27, 0.0, 10.85], [4.01, 2.64, 11.1], [10.21, 0.84, 11.98], [2.88, 4.43, 11.98], [2.66, 1.79, 12.86], [0.27, 3.48, 12.86], [4.21, 5.27, 13.76], [1.47, 2.64, 14.0], [0.31, 1.34, 14.82], [2.63, 3.93, 14.82], [5.17, 3.93, 15.52], [2.84, 1.34, 15.52], [4.01, 2.64, 16.34], [1.27, 0.0, 16.58], [2.81, 3.48, 17.48], [5.2, 1.79, 17.48], [5.4, 4.43, 18.33], [2.61, 0.84, 18.33], [1.47, 2.64, 19.22], [4.21, 5.27, 19.47], [3.05, 3.97, 20.29], [4.97, 1.3, 20.29], [2.43, 1.3, 20.98], [0.51, 3.97, 20.98], [1.27, 0.0, 21.8], [4.01, 2.64, 22.04], [0.07, 0.84, 22.94], [2.86, 4.43, 22.94], [2.63, 1.77, 23.75], [10.35, 3.44, 23.93], [4.21, 5.27, 24.65], [1.42, 2.47, 24.93], [0.31, 1.14, 25.75], [2.61, 3.81, 25.72], [5.12, 4.0, 26.58], [2.74, 1.23, 26.33], [3.93, 2.56, 27.09], [2.09, 10.41, 27.45], [2.75, 3.29, 28.35], [4.6, 1.42, 28.35], [5.63, 9.45, 7.39], [3.19, 6.37, 7.39], [1.87, 7.91, 8.38], [3.8, 0.0, 8.45], [3.39, 9.27, 9.27], [5.43, 6.53, 9.27], [2.84, 6.58, 10.08], [0.9, 9.23, 10.08], [1.67, 5.27, 10.85], [4.41, 7.91, 11.1], [10.61, 6.11, 11.98], [3.28, 9.7, 11.98], [3.06, 7.06, 12.86], [0.68, 8.75, 12.86], [4.61, 10.54, 13.76], [1.87, 7.9, 14.0], [0.71, 6.61, 14.82], [3.03, 9.2, 14.82], [5.57, 9.2, 15.52], [3.25, 6.61, 15.52], [4.41, 7.9, 16.34], [1.67, 5.27, 16.58], [3.21, 8.75, 17.48], [5.6, 7.06, 17.48], [5.8, 9.7, 18.33], [3.01, 6.11, 18.33], [1.87, 7.9, 19.22], [4.61, 10.54, 19.47], [3.45, 9.24, 20.29], [5.37, 6.57, 20.29], [2.83, 6.57, 20.98], [0.91, 9.24, 20.98], [1.67, 5.27, 21.8], [4.41, 7.9, 22.04], [0.48, 6.11, 22.94], [3.27, 9.7, 22.94], [3.07, 7.06, 23.87], [10.79, 8.7, 23.93], [4.61, 10.54, 24.6], [1.81, 7.78, 25.01], [0.81, 6.33, 25.73], [3.08, 9.09, 25.77], [5.67, 9.31, 26.33], [3.29, 6.53, 26.59], [4.48, 7.98, 27.09], [1.75, 5.11, 27.45], [3.82, 9.12, 28.36], [5.67, 7.25, 28.34], [10.3, 4.18, 7.39], [7.86, 1.1, 7.39], [6.54, 2.64, 8.38], [9.28, 5.27, 8.45], [8.06, 4.0, 9.27], [10.1, 1.26, 9.27], [7.51, 1.31, 10.08], [5.57, 3.96, 10.08], [6.34, 0.0, 10.85], [9.08, 2.64, 11.1], [5.13, 0.84, 11.98], [7.95, 4.43, 11.98], [7.74, 1.79, 12.86], [5.35, 3.48, 12.86], [9.28, 5.27, 13.76], [6.54, 2.64, 14.0], [5.38, 1.34, 14.82], [7.7, 3.93, 14.82], [10.24, 3.93, 15.52], [7.92, 1.34, 15.52], [9.08, 2.64, 16.34], [6.34, 0.0, 16.58], [7.88, 3.48, 17.48], [10.27, 1.79, 17.48], [10.47, 4.43, 18.33], [7.68, 0.84, 18.33], [6.54, 2.64, 19.22], [9.28, 5.27, 19.47], [8.12, 3.97, 20.29], [10.04, 1.3, 20.29], [7.5, 1.3, 20.98], [5.58, 3.97, 20.98], [6.34, 0.0, 21.8], [9.08, 2.64, 22.04], [5.15, 0.84, 22.94], [7.94, 4.43, 22.94], [7.77, 1.84, 23.93], [5.34, 3.48, 23.86], [9.28, 5.27, 24.68], [6.6, 2.76, 25.0], [5.33, 1.46, 25.76], [7.6, 4.21, 25.73], [10.21, 3.74, 26.8], [7.77, 1.64, 26.68], [9.01, 2.66, 27.75], [6.32, 0.13, 27.45], [7.66, 3.76, 28.54], [9.79, 1.1, 28.45], [10.7, 9.45, 7.39], [8.27, 6.37, 7.39], [6.94, 7.91, 8.38], [8.88, 0.0, 8.45], [8.46, 9.27, 9.27], [10.51, 6.53, 9.27], [7.92, 6.58, 10.08], [5.97, 9.23, 10.08], [6.74, 5.27, 10.85], [9.48, 7.91, 11.1], [5.54, 6.11, 11.98], [8.35, 9.7, 11.98], [8.14, 7.06, 12.86], [5.75, 8.75, 12.86], [9.68, 10.54, 13.76], [6.94, 7.9, 14.0], [5.78, 6.61, 14.82], [8.1, 9.2, 14.82], [10.64, 9.2, 15.52], [8.32, 6.61, 15.52], [9.48, 7.9, 16.34], [6.74, 5.27, 16.58], [8.29, 8.75, 17.48], [10.67, 7.06, 17.48], [10.87, 9.7, 18.33], [8.08, 6.11, 18.33], [6.94, 7.9, 19.22], [9.68, 10.54, 19.47], [8.52, 9.24, 20.29], [10.44, 6.57, 20.29], [7.9, 6.57, 20.98], [5.98, 9.24, 20.98], [6.74, 5.27, 21.8], [9.48, 7.9, 22.04], [5.55, 6.11, 22.94], [8.34, 9.7, 22.94], [8.21, 7.1, 23.93], [5.78, 8.77, 23.75], [8.88, 0.0, 24.67], [7.0, 8.07, 24.93], [5.81, 6.73, 25.72], [8.1, 9.41, 25.74], [10.78, 8.89, 26.69], [8.35, 6.8, 26.81], [9.55, 7.88, 27.76], [6.66, 5.43, 27.44], [8.77, 9.45, 28.45], [0.75, 6.78, 28.54], [4.21, 5.27, 40.44], [5.47, 8.43, 40.61], [5.47, 8.44, 37.31], [4.21, 5.27, 37.27], [4.21, 5.27, 33.99], [5.44, 8.4, 34.02], [5.31, 8.33, 30.49], [4.21, 5.27, 30.67], [5.92, 1.06, 40.44], [7.17, 4.22, 40.61], [7.18, 4.22, 37.31], [5.92, 1.05, 37.27], [5.91, 0.99, 34.04], [7.18, 4.2, 34.12], [7.22, 4.05, 30.89], [6.0, 0.92, 30.89], [10.14, 3.17, 40.44], [1.25, 6.33, 40.61], [1.25, 6.33, 37.31], [10.14, 3.16, 37.27], [10.16, 3.15, 33.99], [1.25, 6.36, 34.12], [1.2, 6.48, 30.89], [10.25, 3.33, 30.74], [2.5, 9.49, 40.44], [2.96, 2.11, 40.61], [2.96, 2.11, 37.31], [2.5, 9.48, 37.27], [2.52, 9.55, 34.04], [2.98, 2.15, 34.02], [3.11, 2.21, 30.48], [2.41, 9.62, 30.89], [8.43, 7.38, 40.44], [8.88, 0.0, 40.61], [8.89, 0.01, 37.31], [8.43, 7.37, 37.27], [8.41, 7.39, 33.98], [8.88, 0.01, 34.05], [8.88, 0.0, 30.51], [8.32, 7.22, 30.74]], "relaxed_positions_A": [[5.23, 4.18, 7.39], [2.79, 1.1, 7.39], [1.47, 2.64, 8.38], [4.21, 5.27, 8.45], [2.98, 4.0, 9.27], [5.03, 1.26, 9.27], [2.44, 1.31, 10.08], [0.5, 3.96, 10.08], [1.27, 0.0, 10.85], [4.01, 2.64, 11.1], [10.21, 0.84, 11.98], [2.88, 4.43, 11.98], [2.66, 1.79, 12.86], [0.27, 3.48, 12.86], [4.21, 5.27, 13.76], [1.47, 2.64, 14.0], [0.31, 1.34, 14.82], [2.63, 3.93, 14.82], [5.17, 3.93, 15.52], [2.84, 1.34, 15.52], [4.01, 2.64, 16.34], [1.27, 0.0, 16.58], [2.81, 3.48, 17.48], [5.2, 1.79, 17.48], [5.4, 4.43, 18.33], [2.61, 0.84, 18.33], [1.47, 2.64, 19.22], [4.21, 5.27, 19.47], [3.05, 3.97, 20.29], [4.97, 1.3, 20.29], [2.43, 1.3, 20.98], [0.51, 3.97, 20.98], [1.27, 0.0, 21.8], [4.01, 2.64, 22.04], [0.07, 0.84, 22.94], [2.86, 4.43, 22.94], [2.62, 1.76, 23.71], [10.35, 3.45, 23.9], [4.21, 5.27, 24.69], [1.42, 2.48, 24.92], [0.32, 1.14, 25.71], [2.61, 3.81, 25.7], [5.13, 4.01, 26.57], [2.73, 1.23, 26.31], [3.93, 2.55, 27.09], [2.09, 10.4, 27.46], [2.72, 3.25, 28.32], [4.61, 1.4, 28.32], [5.63, 9.45, 7.39], [3.19, 6.37, 7.39], [1.87, 7.91, 8.38], [3.8, 0.0, 8.45], [3.39, 9.27, 9.27], [5.43, 6.53, 9.27], [2.84, 6.58, 10.08], [0.9, 9.23, 10.08], [1.67, 5.27, 10.85], [4.41, 7.91, 11.1], [10.61, 6.11, 11.98], [3.28, 9.7, 11.98], [3.06, 7.06, 12.86], [0.68, 8.75, 12.86], [4.61, 10.54, 13.76], [1.87, 7.9, 14.0], [0.71, 6.61, 14.82], [3.03, 9.2, 14.82], [5.57, 9.2, 15.52], [3.25, 6.61, 15.52], [4.41, 7.9, 16.34], [1.67, 5.27, 16.58], [3.21, 8.75, 17.48], [5.6, 7.06, 17.48], [5.8, 9.7, 18.33], [3.01, 6.11, 18.33], [1.87, 7.9, 19.22], [4.61, 10.54, 19.47], [3.45, 9.24, 20.29], [5.37, 6.57, 20.29], [2.83, 6.57, 20.98], [0.91, 9.24, 20.98], [1.67, 5.27, 21.8], [4.41, 7.9, 22.04], [0.48, 6.11, 22.94], [3.27, 9.7, 22.94], [3.07, 7.05, 23.84], [10.79, 8.71, 23.9], [4.61, 10.54, 24.64], [1.81, 7.78, 25.01], [0.84, 6.3, 25.7], [3.09, 9.08, 25.73], [5.69, 9.32, 26.31], [3.29, 6.53, 26.57], [4.48, 7.99, 27.09], [1.76, 5.1, 27.47], [3.8, 9.14, 28.32], [5.69, 7.29, 28.32], [10.3, 4.18, 7.39], [7.86, 1.1, 7.39], [6.54, 2.64, 8.38], [9.28, 5.27, 8.45], [8.06, 4.0, 9.27], [10.1, 1.26, 9.27], [7.51, 1.31, 10.08], [5.57, 3.96, 10.08], [6.34, 0.0, 10.85], [9.08, 2.64, 11.1], [5.13, 0.84, 11.98], [7.95, 4.43, 11.98], [7.74, 1.79, 12.86], [5.35, 3.48, 12.86], [9.28, 5.27, 13.76], [6.54, 2.64, 14.0], [5.38, 1.34, 14.82], [7.7, 3.93, 14.82], [10.24, 3.93, 15.52], [7.92, 1.34, 15.52], [9.08, 2.64, 16.34], [6.34, 0.0, 16.58], [7.88, 3.48, 17.48], [10.27, 1.79, 17.48], [10.47, 4.43, 18.33], [7.68, 0.84, 18.33], [6.54, 2.64, 19.22], [9.28, 5.27, 19.47], [8.12, 3.97, 20.29], [10.04, 1.3, 20.29], [7.5, 1.3, 20.98], [5.58, 3.97, 20.98], [6.34, 0.0, 21.8], [9.08, 2.64, 22.04], [5.15, 0.84, 22.94], [7.94, 4.43, 22.94], [7.77, 1.83, 23.9], [5.34, 3.49, 23.84], [9.28, 5.27, 24.72], [6.6, 2.76, 25.01], [5.32, 1.46, 25.73], [7.57, 4.24, 25.7], [10.2, 3.73, 26.76], [7.75, 1.68, 26.68], [9.03, 2.67, 27.79], [6.32, 0.14, 27.46], [7.66, 3.79, 28.52], [9.78, 1.07, 28.41], [10.7, 9.45, 7.39], [8.27, 6.37, 7.39], [6.94, 7.91, 8.38], [8.88, 0.0, 8.45], [8.46, 9.27, 9.27], [10.51, 6.53, 9.27], [7.92, 6.58, 10.08], [5.97, 9.23, 10.08], [6.74, 5.27, 10.85], [9.48, 7.91, 11.1], [5.54, 6.11, 11.98], [8.35, 9.7, 11.98], [8.14, 7.06, 12.86], [5.75, 8.75, 12.86], [9.68, 10.54, 13.76], [6.94, 7.9, 14.0], [5.78, 6.61, 14.82], [8.1, 9.2, 14.82], [10.64, 9.2, 15.52], [8.32, 6.61, 15.52], [9.48, 7.9, 16.34], [6.74, 5.27, 16.58], [8.29, 8.75, 17.48], [10.67, 7.06, 17.48], [10.87, 9.7, 18.33], [8.08, 6.11, 18.33], [6.94, 7.9, 19.22], [9.68, 10.54, 19.47], [8.52, 9.24, 20.29], [10.44, 6.57, 20.29], [7.9, 6.57, 20.98], [5.98, 9.24, 20.98], [6.74, 5.27, 21.8], [9.48, 7.9, 22.04], [5.55, 6.11, 22.94], [8.34, 9.7, 22.94], [8.21, 7.09, 23.9], [5.8, 8.78, 23.71], [8.88, 0.0, 24.7], [6.99, 8.06, 24.92], [5.8, 6.73, 25.7], [8.1, 9.4, 25.71], [10.81, 8.86, 26.68], [8.36, 6.8, 26.76], [9.53, 7.86, 27.79], [6.66, 5.44, 27.47], [8.78, 9.47, 28.41], [0.76, 6.75, 28.52], [4.21, 5.27, 40.39], [5.46, 8.43, 40.57], [5.47, 8.44, 37.27], [4.21, 5.27, 37.23], [4.21, 5.27, 33.96], [5.45, 8.4, 33.93], [5.31, 8.35, 30.51], [4.21, 5.27, 30.57], [5.92, 1.06, 40.39], [7.17, 4.22, 40.57], [7.18, 4.22, 37.27], [5.91, 1.05, 37.23], [5.91, 1.0, 34.0], [7.18, 4.21, 34.06], [7.21, 4.03, 30.88], [5.99, 0.88, 30.84], [10.13, 3.17, 40.39], [1.24, 6.33, 40.57], [1.25, 6.33, 37.27], [10.13, 3.16, 37.23], [10.15, 3.15, 33.95], [1.24, 6.34, 34.06], [1.21, 6.51, 30.88], [10.25, 3.34, 30.62], [2.5, 9.49, 40.39], [2.95, 2.11, 40.57], [2.96, 2.11, 37.27], [2.5, 9.48, 37.23], [2.51, 9.54, 34.0], [2.97, 2.14, 33.93], [3.11, 2.19, 30.51], [2.42, 9.66, 30.84], [8.43, 7.38, 40.39], [8.88, 0.0, 40.57], [8.88, 0.01, 37.27], [8.43, 7.37, 37.23], [8.41, 7.4, 33.95], [8.88, 0.0, 33.98], [8.88, 0.0, 30.55], [8.31, 7.2, 30.62]], "largest_force_eV_per_A": 0.046}, "notes_on_the_results": {"warnings": ["LaSb has few states at its Fermi level, which its faces, strain or doping can therefore move, and it's calculated without spin–orbit coupling. On this k-mesh its slab shows a gap of 0.16 eV, within which that level is unsure, and the standard errors allow half of it."]}, "run_times": ["structure search with the learned potential PET-MAD and D3 (232 atoms): 452 s on 16 vCPUs (AMD EPYC).", "r²SCAN+rVV10 potentials and edges of a bulk crystal in our DFT code (12 atoms): 5 s on 16 vCPUs (AMD EPYC).", "HSE06 band edges of a bulk crystal in our DFT code (12 atoms): 24 s on 16 vCPUs (Intel Xeon).", "r²SCAN+rVV10 relaxation of a slab in our DFT code, 3 runs (40 to 232 atoms): 54 to 842 s each on 16 vCPUs (Intel Xeon).", "r²SCAN+rVV10 single point of a slab in our DFT code, 2 runs (192 to 232 atoms): 122 to 325 s each on 60 vCPUs (AMD EPYC, Intel Xeon).", "r²SCAN+rVV10 single point of a slab in our DFT code (40 atoms): 63 s on 16 vCPUs (Intel Xeon)."]}